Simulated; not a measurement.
{"formula": "La4IrZn3", "space_group": "P4/mmm", "property": "plasma frequency and Fermi velocity", "method": {"name": "r²SCAN", "program": "The DFT code and BoltzTraP2 26.3.1", "known_error": "In our tests on 28 metals, its plasma frequencies missed the measured ones by 13% in the median and were mostly too high, most of all in the magnets Fe and FeSn, at 1.7 and 2.6 times the measured."}, "notes": ["BoltzTraP2 interpolated the bands from 1708 irreducible k-points. The sums over the Fermi surface are at 300 K, without spin–orbit coupling. The plasma frequency is Drude's, unscreened. All electrons are taken to have one mean free path λ, which isn't calculated. Correlations that make electrons heavier are left out.", "These are the figures of the magnetic order that is given, and can change much with that order."], "caution": "The crystal's structure or ground state is in some doubt; see the notes after the results.", "structure": {"cell": {"a": 3.709, "c": 14.947}, "sites": [["La", "2g", 0, 0, 0.1114], ["La", "2g", 0, 0, 0.3729], ["Ir", "1c", 0.5, 0.5, 0], ["Zn", "1d", 0.5, 0.5, 0.5], ["Zn", "2h", 0.5, 0.5, 0.249]], "relaxed_in": "r²SCAN", "starting_structure": "a guess, made by putting other elements into a known structure and scaling its cell"}, "values": {"plasma_frequency_eV": 3.54, "rms_fermi_velocity_1e5_m_per_s": 3.79, "resistivity_times_mean_free_path_1e-16_ohm_m2": 16.1, "lowest_plasma_frequency_eV": 2.88, "highest_plasma_frequency_eV": 3.82, "resistivity_times_mean_free_path_along_best_axis_1e-16_ohm_m2": 13.8, "resistivity_times_mean_free_path_along_worst_axis_1e-16_ohm_m2": 24.1}, "ground_state": {"method": "r²SCAN", "program": "dft", "energy_above_hull_meV_per_atom": 75, "magnetic_order": "antiferromagnetic"}, "notes_on_the_results": {"notes": ["The plasma frequency is 3.82 eV in the ab plane and 2.88 along c, with a root mean square of 3.54. On their own k-mesh, these sums have 0.86 states per eV and atom at the Fermi level.", "The resistivity times λ is 13.8 × 10⁻¹⁶ Ω m² in the ab plane and 24.1 along c, with a harmonic mean of 16.1.", "The remaining notes are on the crystal's structure and ground state.", "Each spin is spread over several atoms or lies between them. The spin density's absolute value adds up to 0.51 μB per formula unit, and the moments within atomic spheres, without their signs, to 0.23. The state that counts as parallel spins has a net moment of 0.43 μB per formula unit. DFT often gives a metal weak moments that the real one lacks, so this one's may not be real.", "A further run with spin–orbit coupling ended with markedly other moments than the ground state's, which may or may not be the coupling's doing."]}, "run_times": {"this_property": ["r²SCAN single point with band energies, 8 runs (8 atoms, 484 k-points, spin-polarised): from 92 s (bands at 56 k-points) to 8.7 min (bands at 320 k-points) on 4 vCPUs (Intel Xeon), summing to 44 min.", "r²SCAN single point with band energies, 2 runs (8 atoms, 484 k-points, bands at 854 k-points, spin-polarised): 87 s to 4.5 min each on 16 vCPUs (Intel Xeon).", "BoltzTraP2, band interpolation and Boltzmann transport, 5 runs (8 atoms, 18 bands): from 8 s (266 irreducible k-points) to 28 s (1,708 irreducible k-points) on 4 vCPUs, summing to 66 s.", "Together these used 4.6 vCPU-hours."]}}